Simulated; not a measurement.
{"material": "amorphous Si₉₀Sr₁₀ oxynitride with 17% N", "family": "silicate, aluminate and oxynitride glasses", "design": {"Al": 0, "Mg": 0, "Sr": 10, "La": 0, "Y": 0, "Sc": 0, "Ta": 0, "Ti": 0, "nitrogen": 17}, "nominal_atomic_percent": {"Si": 32.71, "Sr": 3.63, "O": 52.83, "N": 10.82}, "method": "One small cell of this glass, which a learned potential quenched from the melt. r²SCAN in the DFT code relaxed the atoms without spin, in a cell whose volume the potential had set, and HSE06 was run on the result. A gap lies between a cell's highest filled and lowest empty levels at Γ, so tail and defect states count. The formation energy is from the elements' crystals and O₂ and N₂ molecules, with no correction. The quench is many orders of magnitude faster than any real melt's, and the glass has no hydrogen or pores, so a deposited film may be denser or lighter. This composition may crystallise, unmix or lose nitrogen when it is really melted.", "check_against_measurements": "None of these values has been checked against measurements.", "atoms_in_the_cell": {"N": 8, "O": 41, "Si": 25, "Sr": 3}, "shows_crystalline_order": false, "formation_energy_ev_per_atom": -2.591, "r2scan_gap_ev": 3.524, "hse06_gap_ev": 4.43, "relaxation": {"converged": true, "steps": 13, "energy_change_ev": -0.216, "largest_force_left_ev_per_angstrom": 0.033}, "structure_from_the_learned_potential": {"cubic_cell_side_angstrom": 10.278, "positions_angstrom": {"N": [[10.108, 8.894, 9.135], [7.724, 3.146, 5.843], [3.07, 9.504, 4.925], [5.38, 9.842, 3.25], [9.081, 6.191, 4.593], [4.395, 6.18, 8.591], [3.207, 8.215, 6.998], [0.524, 5.416, 2.652]], "O": [[1.718, 6.568, 8.961], [6.358, 4.195, 8.082], [5.301, 4.561, 5.72], [1.766, 2.997, 2.591], [1.158, 4.72, 5.03], [6.19, 6.108, 3.804], [8.233, 6.201, 2.049], [0.749, 2.656, 6.738], [9.915, 6.514, 0.166], [0.529, 1.239, 8.96], [2.477, 0.711, 7.183], [7.417, 1.485, 3.574], [9.617, 3.891, 1.244], [7.243, 9.696, 5.282], [6.817, 6.454, 9.731], [5.087, 0.108, 6.742], [9.328, 7.75, 6.762], [4.732, 9.045, 9.057], [1.677, 8.134, 0.715], [7.581, 4.06, 3.28], [5.819, 0.321, 0.511], [3.027, 0.098, 0.041], [9.972, 5.198, 7.062], [7.754, 9.639, 7.75], [1.333, 7.365, 4.716], [2.644, 9.762, 2.56], [4.436, 1.847, 9.247], [5.465, 4.165, 0.046], [10.204, 0.002, 6.733], [2.953, 4.162, 9.717], [5.897, 7.972, 7.012], [8.122, 9.355, 2.869], [4.025, 2.654, 1.429], [0.62, 0.143, 1.11], [3.813, 6.627, 4.74], [9.705, 2.768, 3.717], [8.551, 0.6, 0.048], [2.319, 4.717, 7.308], [4.02, 4.327, 3.468], [3.609, 1.634, 3.813], [7.416, 5.822, 6.558]], "Si": [[8.931, 6.228, 6.317], [3.373, 2.942, 2.885], [4.832, 5.392, 4.428], [5.866, 5.335, 9.172], [3.859, 0.0, 3.588], [2.847, 5.429, 8.663], [0.954, 4.265, 6.582], [0.312, 3.654, 2.633], [6.741, 4.306, 6.505], [0.929, 1.182, 7.398], [0.735, 7.538, 9.798], [2.872, 7.813, 5.314], [4.569, 7.785, 7.977], [6.48, 9.464, 6.683], [9.612, 5.572, 1.416], [0.504, 5.99, 4.237], [10.03, 0.213, 9.979], [6.942, 10.112, 3.687], [7.743, 5.688, 3.534], [8.092, 2.828, 4.286], [4.164, 3.174, 10.177], [2.07, 9.661, 1.084], [4.57, 0.261, 9.83], [3.502, 9.905, 6.533], [9.319, 9.128, 7.6]], "Sr": [[10.253, 9.687, 3.969], [7.17, 2.27, 1.044], [7.269, 8.589, 0.581]]}}, "structure_relaxed_by_dft": {"cubic_cell_side_angstrom": 10.278, "positions_angstrom": {"N": [[10.104, 8.914, 9.146], [7.764, 3.163, 5.861], [3.175, 9.472, 4.902], [5.424, 9.904, 3.147], [9.085, 6.128, 4.632], [4.36, 6.166, 8.597], [3.196, 8.214, 6.987], [0.541, 5.433, 2.681]], "O": [[1.661, 6.555, 8.928], [6.327, 4.169, 8.11], [5.324, 4.53, 5.728], [1.774, 2.982, 2.605], [1.137, 4.665, 5.023], [6.22, 6.088, 3.814], [8.242, 6.173, 2.068], [0.734, 2.616, 6.715], [9.929, 6.548, 0.21], [0.52, 1.249, 8.966], [2.461, 0.68, 7.164], [7.59, 1.409, 3.636], [9.669, 3.91, 1.251], [7.179, 9.627, 5.282], [6.804, 6.456, 9.718], [5.081, 0.095, 6.762], [9.322, 7.692, 6.84], [4.676, 9.054, 9.048], [1.731, 8.138, 0.665], [7.598, 4.019, 3.264], [5.838, 0.352, 0.395], [3.02, 0.133, 0.021], [9.968, 5.155, 7.074], [7.743, 9.626, 7.751], [1.376, 7.317, 4.768], [2.663, 9.798, 2.534], [4.383, 1.894, 9.229], [5.41, 4.201, 0.06], [10.179, 10.271, 6.751], [2.893, 4.18, 9.734], [5.873, 7.951, 7.055], [8.136, 9.326, 2.874], [4.005, 2.641, 1.42], [0.641, 0.129, 1.104], [3.869, 6.615, 4.765], [9.742, 2.753, 3.705], [8.575, 0.612, 0.136], [2.303, 4.685, 7.304], [4.047, 4.322, 3.463], [3.637, 1.64, 3.808], [7.408, 5.801, 6.613]], "Si": [[8.915, 6.192, 6.352], [3.391, 2.944, 2.889], [4.864, 5.371, 4.445], [5.846, 5.342, 9.176], [3.895, 0.005, 3.555], [2.809, 5.425, 8.656], [0.936, 4.23, 6.58], [0.342, 3.692, 2.651], [6.749, 4.278, 6.543], [0.92, 1.155, 7.402], [0.732, 7.549, 9.793], [2.9, 7.795, 5.305], [4.527, 7.775, 7.992], [6.461, 9.425, 6.704], [9.632, 5.586, 1.444], [0.513, 5.993, 4.275], [10.025, 0.221, 9.987], [6.954, 10.072, 3.698], [7.761, 5.645, 3.547], [8.104, 2.83, 4.31], [4.121, 3.201, 10.177], [2.106, 9.661, 1.062], [4.554, 0.298, 9.775], [3.507, 9.886, 6.524], [9.3, 9.108, 7.598]], "Sr": [[10.135, 0.077, 3.611], [7.134, 2.274, 1.008], [7.162, 8.588, 0.639]]}}, "run_times": ["a learned potential's quench at 7 K/ps in LAMMPS, 4 melts to a run, 4 runs (396 to 404 atoms): 3,288 to 3,338 s each on 4 vCPUs (Intel Xeon).", "a learned potential's quench of 6 small cells in LAMMPS (77 atoms): 180 s on 4 vCPUs (Intel Xeon).", "r²SCAN relaxation, 6 runs (77 to 82 atoms): 15 to 201 s each on 16 vCPUs (AMD EPYC, Intel Xeon).", "r²SCAN single point, 6 runs (77 to 82 atoms): 6 to 22 s each on 16 vCPUs (AMD EPYC, Intel Xeon).", "HSE06 single point, 6 runs (77 to 82 atoms): 11 to 36 s each on 16 vCPUs (AMD EPYC, Intel Xeon)."]}